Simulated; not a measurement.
{"material": "P6₃/mmc CuAlO₂(11-20) on C2/c Ta₂O₅(100)", "family": "junctions of semiconductors and insulators", "design": {"substrate": "Ta2O5", "film": "CuAlO2 P6_3/mmc", "fit": 1}, "method": "One abrupt interface between two stoichiometric slabs in vacuum, at 0 K, with the film strained to the substrate. Indices are on the axes of each space group's standard setting. Each crystal was relaxed beforehand in r²SCAN+rVV10 in VASP. The learned potential PET-MAD ranked its faces and endings, and with D3 chose the arrangement, and but for magnetic metals and some other magnets set the film's thinning and inner displacements and each slab's far face, which DFT holds as they are. r²SCAN+rVV10 in our DFT code (PAW, 480 eV, dipole correction) relaxed up to 6 Å on each side of the interface, and the same atoms of each slab alone, for up to three pairs of endings. The values are those of the pair with the highest work of separation less the cost of its two cuts, which is the potential's less what the bare slabs gain in DFT. Band edges are those of the unstrained bulk crystals in HSE06, plus any spin–orbit shift from r²SCAN in VASP, lined up by the atoms' potentials in each slab's middle, and followed to the interface along any field there.", "check_against_measurements": {"summary": "The valence offsets were compared with published measurements on 103 pairs, whatever face was measured, and the conduction offsets on 40, many of them derived from measured gaps. They were 0.91 and 0.93 eV off (root mean square). Half of the valence offsets were within 0.38 eV, but 19 missed by over 1 eV, and the worst by 3.9 eV. Sorted afterwards, those with a face that is said to be made neutral by a partly filled plane, or with a warning of a field, did no better than predicting no change, and those with a gap of over 6 eV were about 1.2 eV off. The work and the dipole are unchecked. About a fifth of the library was added after this comparison: most of its magnets, ordered alloys and semimetals, every crystal of over 24 atoms, and those with Pr, Nd or a noble gas.", "properties": {"valence offset": {"bar": "missed, with a mean error in a change of 0.92 eV, against a bar of 0.35 and 1.76 for predicting no change", "least_change_taken_as_resolved": "0.95 eV"}, "conduction offset": {"bar": "missed, with a mean error in a change of 0.70 eV, against a bar of 0.35 and 1.42 for predicting no change", "least_change_taken_as_resolved": "0.95 eV"}}}, "known_limit": "Our DFT code often warns that a k-mesh, which is shifted off Γ, lacks the crystal's symmetry. For 107 bulk crystals with that warning, the HSE06 gaps were within 0.1 eV of VASP's. Its effect on the slabs is untested.", "warnings": ["This is the B form of Ta₂O₅, which is made under pressure, and not the form of usual films.", "Nothing tests how far the two crystals would react in time, or whether this interface could be grown. Other faces, endings or oxygen contents can give very different values."], "substrate": {"formula": "Ta2O5", "space_group": "C2/c", "lattice_lengths_A": [12.798, 4.838, 5.511], "face": "(100)", "cells_in_the_ending": 1, "outer_planes_before_relaxing": "O₂, Ta₂ at 0.8 Å, O₂ at 1.2 Å, O₂ at 2.5 Å", "on_the_relaxed_bare_face": "each element's outermost atom lies at a depth of 0.0 Å for O and 0.8 Å for Ta", "hse06_gap_eV": 4.69, "r2scan_rvv10_gap_without_spin_orbit_coupling_eV": 3.68, "spin_orbit_coupling_included": true, "bare_ionisation_energy_eV": 8.85, "bare_electron_affinity_eV": 4.17}, "film": {"formula": "CuAlO2", "space_group": "P6_3/mmc", "lattice_lengths_A": [2.834, 2.834, 11.297], "face": "(11-20)", "cells_in_the_ending": 1, "outer_planes_before_relaxing": "Cu₂Al₂O₄, Cu₂Al₂O₄ at 1.4 Å, Cu₂Al₂O₄ at 2.8 Å", "on_the_relaxed_bare_face": "each element's outermost atom lies at a depth of 0.0 Å for O, 0.1 Å for Cu and 0.3 Å for Al", "note": "The lattice lengths are the unstrained crystal's, and the bare levels the strained film's.", "hse06_gap_eV": 3.5, "r2scan_rvv10_gap_without_spin_orbit_coupling_eV": 2.26, "spin_orbit_coupling_included": true, "bare_ionisation_energy_eV": 5.68, "bare_electron_affinity_eV": 2.18}, "fit": "1 cell of CuAlO₂(11-20) on 2 of Ta₂O₅(100), with [1-100] along [010], in 53.3 Å² and 188 atoms; the film is strained by −1.4% and −2.4% in the plane and +1.1% along its normal", "values": {"valence_offset_eV": 2.8, "conduction_offset_eV": 1.61, "work_of_separation_J_per_m2": 1.38, "shortest_distance_across_A": 1.79, "interface_dipole_eV": -0.37, "alignment": "staggered (type II), with the lower conduction edge in Ta₂O₅ and the higher valence edge in CuAlO₂"}, "standard_errors": {}, "definitions": {"valence_offset_eV": "The film's valence edge less the substrate's.", "conduction_offset_eV": "The film's conduction edge less the substrate's.", "work_of_separation_J_per_m2": "The energy to part the interface into two relaxed slabs, with the film still strained.", "shortest_distance_across_A": "The shortest distance between an atom of the substrate and one of the film.", "interface_dipole_eV": "How far joining raises the film's levels against the substrate's, from where a common vacuum level puts them."}, "search": ["the learned potential PET-MAD, with D3's dispersion, relaxed 32 placings, and has a work of separation of 1.56 J/m² for this one", "Ta₂O₅ ends, before relaxing and in one cell of its face, in O₂, Ta₂ at 0.8 Å, O₂ at 1.2 Å, O₂ at 2.5 Å", "CuAlO₂ ends, before relaxing and in one cell of its face, in Cu₂Al₂O₄, Cu₂Al₂O₄ at 1.4 Å, Cu₂Al₂O₄ at 2.8 Å"], "other_endings": [], "bonding": "shortest distance across 1.79 Å (Al–O, the film's atom first); contacts within 1.17 times their covalent radii and 0.7 Å of both atoms' shortest: Al–O 3.8 per nm² at 1.79–1.85 Å, O–Ta 3.8 per nm² at 2.26–2.28 Å, Cu–Ta 1.9 per nm² at 2.91 Å", "structure": {"cell_A": [[4.838, 0.0, 0.0], [0.0, 11.022, 0.0], [0.0, 0.0, 50.4]], "symbols": "O O Ta Ta O O O O O O Ta Ta O O O O Ta Ta O O O O O O Ta Ta O O O O Ta Ta O O O O O O Ta Ta O O O O Ta Ta O O O O O O Ta Ta O O O O Ta Ta O O O O O O Ta Ta O O O O Ta Ta O O O O O O Ta Ta O O Cu Cu Al Al O O O O Cu Cu Al Al O O O O Cu Cu Al Al O O O O Cu Cu Al Al O O O O Cu Cu Al Al O O O O Cu Cu Al Al O O O O Cu Cu Al Al O O O O Cu Cu Al Al O O O O Cu Cu Al Al O O O O Cu Cu Al Al O O O O Cu Cu Al Al O O O O Cu Cu Al Al O O O O Cu Cu Al Al O O O O", "substrate_atoms": 84, "positions_from_the_learned_potential_A": [[0.14, 5.14, 6.9], [4.69, 2.39, 6.9], [1.07, 3.65, 7.71], [3.75, 0.89, 7.71], [2.27, 2.12, 7.71], [2.56, 4.88, 7.71], [4.34, 0.99, 9.5], [0.49, 3.74, 9.5], [2.7, 2.86, 10.84], [2.14, 0.11, 10.84], [3.64, 1.34, 11.24], [1.2, 4.09, 11.24], [4.49, 5.05, 12.05], [0.35, 2.29, 12.05], [2.77, 1.22, 13.15], [2.07, 3.98, 13.15], [3.61, 4.94, 13.97], [1.23, 2.19, 13.97], [4.56, 3.41, 14.36], [0.27, 0.66, 14.36], [1.96, 2.55, 15.7], [2.88, 5.3, 15.7], [0.27, 4.44, 17.05], [4.56, 1.68, 17.05], [1.23, 2.91, 17.43], [3.61, 0.15, 17.43], [2.07, 1.12, 18.25], [2.77, 3.88, 18.25], [0.34, 2.8, 19.37], [4.49, 0.04, 19.35], [1.22, 0.98, 20.1], [3.64, 3.75, 20.19], [2.12, 4.97, 20.57], [2.68, 2.23, 20.58], [4.28, 4.12, 21.96], [0.41, 1.35, 21.84], [2.61, 0.33, 23.53], [2.2, 3.04, 23.54], [3.63, 4.24, 23.74], [1.08, 1.49, 23.55], [4.69, 2.67, 24.41], [0.24, 5.44, 24.45], [0.14, 10.65, 6.9], [4.69, 7.9, 6.9], [1.07, 9.16, 7.71], [3.75, 6.4, 7.71], [2.27, 7.63, 7.71], [2.56, 10.39, 7.71], [4.34, 6.5, 9.5], [0.49, 9.25, 9.5], [2.7, 8.37, 10.84], [2.14, 5.62, 10.84], [3.64, 6.85, 11.24], [1.2, 9.61, 11.24], [4.49, 10.56, 12.05], [0.35, 7.8, 12.05], [2.77, 6.73, 13.15], [2.07, 9.49, 13.15], [3.61, 10.45, 13.97], [1.23, 7.7, 13.97], [4.56, 8.93, 14.36], [0.27, 6.17, 14.36], [1.96, 8.06, 15.7], [2.88, 10.81, 15.7], [0.27, 9.95, 17.05], [4.56, 7.19, 17.05], [1.23, 8.42, 17.43], [3.61, 5.66, 17.43], [2.07, 6.63, 18.25], [2.77, 9.39, 18.25], [0.35, 8.31, 19.37], [4.48, 5.56, 19.39], [1.2, 6.49, 20.15], [3.63, 9.25, 20.12], [2.14, 10.49, 20.57], [2.71, 7.73, 20.57], [4.37, 9.65, 21.88], [0.52, 6.89, 21.93], [2.65, 5.86, 23.51], [2.22, 8.62, 23.49], [3.71, 9.76, 23.6], [1.14, 7.05, 23.68], [4.63, 8.25, 24.46], [0.21, 10.98, 24.52], [3.64, 2.61, 43.45], [1.67, 8.12, 43.45], [0.23, 5.36, 43.23], [0.23, 10.88, 43.23], [3.62, 4.44, 43.49], [1.69, 6.29, 43.5], [1.69, 9.95, 43.49], [3.62, 0.78, 43.5], [1.07, 2.61, 41.92], [4.23, 8.12, 41.92], [2.65, 5.37, 42.12], [2.65, 10.88, 42.12], [1.09, 4.41, 41.96], [4.22, 6.32, 41.96], [4.22, 9.92, 41.96], [1.09, 0.81, 41.96], [3.47, 2.61, 40.56], [1.84, 8.12, 40.56], [0.23, 5.37, 40.52], [0.23, 10.88, 40.52], [3.47, 4.43, 40.58], [1.84, 6.3, 40.58], [1.84, 9.94, 40.58], [3.47, 0.79, 40.58], [1.05, 2.61, 39.11], [4.26, 8.12, 39.11], [2.65, 5.37, 39.15], [2.65, 10.88, 39.15], [1.04, 4.43, 39.11], [4.27, 6.31, 39.11], [4.26, 9.94, 39.11], [1.04, 0.8, 39.11], [3.46, 2.61, 37.69], [1.85, 8.12, 37.69], [0.24, 5.37, 37.69], [0.23, 10.88, 37.69], [3.46, 4.43, 37.69], [1.85, 6.31, 37.69], [1.85, 9.94, 37.69], [3.46, 0.8, 37.69], [1.04, 2.61, 36.26], [4.27, 8.12, 36.26], [2.65, 5.37, 36.26], [2.65, 10.88, 36.26], [1.04, 4.43, 36.26], [4.27, 6.31, 36.26], [4.27, 9.94, 36.26], [1.04, 0.8, 36.26], [3.46, 2.61, 34.82], [1.85, 8.12, 34.82], [0.24, 5.37, 34.83], [0.23, 10.88, 34.83], [3.46, 4.43, 34.83], [1.85, 6.31, 34.82], [1.85, 9.94, 34.83], [3.46, 0.8, 34.83], [1.04, 2.61, 33.39], [4.27, 8.12, 33.39], [2.65, 5.37, 33.39], [2.65, 10.88, 33.39], [1.04, 4.43, 33.39], [4.27, 6.31, 33.39], [4.27, 9.94, 33.39], [1.04, 0.8, 33.39], [3.46, 2.61, 31.96], [1.85, 8.12, 31.96], [0.24, 5.37, 31.96], [0.23, 10.88, 31.96], [3.46, 4.43, 31.96], [1.85, 6.31, 31.96], [1.85, 9.94, 31.96], [3.46, 0.8, 31.96], [1.04, 2.62, 30.52], [4.27, 8.12, 30.52], [2.64, 5.37, 30.48], [2.66, 10.88, 30.53], [1.03, 4.44, 30.51], [4.26, 6.3, 30.52], [4.28, 9.93, 30.56], [1.05, 0.81, 30.57], [3.47, 2.63, 29.06], [1.84, 8.14, 29.09], [0.21, 5.38, 29.06], [0.26, 10.9, 29.13], [3.44, 4.45, 29.03], [1.82, 6.31, 29.06], [1.86, 9.95, 29.14], [3.49, 0.81, 29.17], [1.07, 2.65, 27.69], [4.25, 8.14, 27.7], [2.61, 5.43, 27.49], [2.69, 10.92, 27.64], [1.02, 4.46, 27.57], [4.21, 6.33, 27.62], [4.3, 9.94, 27.72], [1.09, 0.85, 27.75], [3.55, 2.66, 26.42], [1.77, 8.23, 26.44], [0.2, 5.44, 26.24], [0.28, 10.93, 26.36], [3.46, 4.48, 26.08], [1.71, 6.45, 26.21], [1.84, 10.01, 26.32], [3.6, 0.88, 26.45]], "relaxed_positions_A": [[0.14, 5.14, 6.9], [4.69, 2.39, 6.9], [1.07, 3.65, 7.71], [3.75, 0.89, 7.71], [2.27, 2.12, 7.71], [2.56, 4.88, 7.71], [4.34, 0.99, 9.5], [0.49, 3.74, 9.5], [2.7, 2.86, 10.84], [2.14, 0.11, 10.84], [3.64, 1.34, 11.24], [1.2, 4.09, 11.24], [4.49, 5.05, 12.05], [0.35, 2.29, 12.05], [2.77, 1.22, 13.15], [2.07, 3.98, 13.15], [3.61, 4.94, 13.97], [1.23, 2.19, 13.97], [4.56, 3.41, 14.36], [0.27, 0.66, 14.36], [1.96, 2.55, 15.7], [2.88, 5.3, 15.7], [0.27, 4.44, 17.05], [4.56, 1.68, 17.05], [1.23, 2.91, 17.43], [3.61, 0.15, 17.43], [2.07, 1.12, 18.25], [2.77, 3.88, 18.25], [0.34, 2.81, 19.35], [4.49, 0.04, 19.34], [1.21, 1.01, 20.12], [3.65, 3.78, 20.2], [2.13, 4.99, 20.56], [2.67, 2.25, 20.57], [4.31, 4.09, 21.95], [0.38, 1.33, 21.82], [2.62, 0.3, 23.47], [2.2, 3.01, 23.48], [3.62, 4.21, 23.75], [1.08, 1.47, 23.53], [4.69, 2.64, 24.37], [0.3, 5.33, 24.4], [0.14, 10.65, 6.9], [4.69, 7.9, 6.9], [1.07, 9.16, 7.71], [3.75, 6.4, 7.71], [2.27, 7.63, 7.71], [2.56, 10.39, 7.71], [4.34, 6.5, 9.5], [0.49, 9.25, 9.5], [2.7, 8.37, 10.84], [2.14, 5.62, 10.84], [3.64, 6.85, 11.24], [1.2, 9.61, 11.24], [4.49, 10.56, 12.05], [0.35, 7.8, 12.05], [2.77, 6.73, 13.15], [2.07, 9.49, 13.15], [3.61, 10.45, 13.97], [1.23, 7.7, 13.97], [4.56, 8.93, 14.36], [0.27, 6.17, 14.36], [1.96, 8.06, 15.7], [2.88, 10.81, 15.7], [0.27, 9.95, 17.05], [4.56, 7.19, 17.05], [1.23, 8.42, 17.43], [3.61, 5.66, 17.43], [2.07, 6.63, 18.25], [2.77, 9.39, 18.25], [0.36, 8.32, 19.37], [4.49, 5.57, 19.39], [1.17, 6.53, 20.25], [3.64, 9.27, 20.14], [2.15, 10.51, 20.55], [2.71, 7.75, 20.56], [4.38, 9.63, 21.88], [0.58, 6.84, 22.02], [2.72, 5.86, 23.48], [2.22, 8.61, 23.45], [3.7, 9.74, 23.61], [1.22, 7.03, 23.85], [4.61, 8.21, 24.45], [0.22, 10.95, 24.5], [3.64, 2.63, 43.4], [1.66, 8.14, 43.4], [0.23, 5.39, 43.18], [0.23, 10.9, 43.18], [3.62, 4.47, 43.44], [1.68, 6.31, 43.45], [1.68, 9.98, 43.44], [3.61, 0.8, 43.45], [1.07, 2.64, 41.87], [4.23, 8.15, 41.87], [2.65, 5.39, 42.07], [2.65, 10.9, 42.07], [1.08, 4.44, 41.91], [4.22, 6.35, 41.91], [4.22, 9.95, 41.91], [1.08, 0.84, 41.91], [3.47, 2.64, 40.51], [1.83, 8.15, 40.51], [0.23, 5.4, 40.47], [0.23, 10.91, 40.47], [3.46, 4.46, 40.53], [1.83, 6.33, 40.53], [1.83, 9.97, 40.53], [3.46, 0.82, 40.53], [1.04, 2.64, 39.06], [4.26, 8.15, 39.06], [2.65, 5.4, 39.1], [2.65, 10.91, 39.1], [1.04, 4.46, 39.06], [4.26, 6.33, 39.06], [4.26, 9.97, 39.06], [1.04, 0.82, 39.06], [3.46, 2.64, 37.64], [1.84, 8.15, 37.64], [0.23, 5.39, 37.64], [0.23, 10.91, 37.64], [3.45, 4.45, 37.64], [1.84, 6.34, 37.64], [1.84, 9.97, 37.64], [3.45, 0.83, 37.64], [1.04, 2.64, 36.21], [4.26, 8.15, 36.21], [2.65, 5.39, 36.21], [2.65, 10.91, 36.21], [1.03, 4.45, 36.21], [4.26, 6.34, 36.21], [4.26, 9.97, 36.21], [1.04, 0.83, 36.21], [3.46, 2.64, 34.77], [1.84, 8.15, 34.77], [0.23, 5.39, 34.77], [0.23, 10.91, 34.78], [3.45, 4.45, 34.77], [1.84, 6.34, 34.77], [1.84, 9.97, 34.78], [3.45, 0.83, 34.77], [1.04, 2.64, 33.34], [4.26, 8.15, 33.34], [2.65, 5.39, 33.34], [2.65, 10.91, 33.34], [1.03, 4.45, 33.34], [4.26, 6.34, 33.34], [4.26, 9.97, 33.34], [1.04, 0.83, 33.34], [3.46, 2.64, 31.91], [1.84, 8.15, 31.91], [0.23, 5.39, 31.91], [0.23, 10.91, 31.91], [3.45, 4.45, 31.91], [1.84, 6.34, 31.91], [1.84, 9.97, 31.91], [3.45, 0.83, 31.91], [1.04, 2.65, 30.48], [4.26, 8.14, 30.48], [2.63, 5.39, 30.43], [2.66, 10.91, 30.49], [1.02, 4.47, 30.44], [4.24, 6.33, 30.45], [4.28, 9.96, 30.51], [1.05, 0.84, 30.52], [3.46, 2.66, 29.03], [1.83, 8.16, 29.06], [0.19, 5.41, 29.01], [0.26, 10.92, 29.1], [3.42, 4.48, 28.95], [1.8, 6.34, 28.96], [1.87, 9.98, 29.09], [3.49, 0.83, 29.12], [1.07, 2.68, 27.65], [4.23, 8.16, 27.68], [2.59, 5.45, 27.45], [2.7, 10.95, 27.62], [1.01, 4.5, 27.48], [4.18, 6.35, 27.51], [4.3, 9.96, 27.68], [1.1, 0.88, 27.71], [3.46, 2.67, 26.37], [1.79, 8.27, 26.42], [0.16, 5.42, 26.18], [0.29, 10.95, 26.35], [3.4, 4.5, 25.98], [1.66, 6.5, 26.03], [1.86, 10.04, 26.27], [3.61, 0.89, 26.4]], "largest_force_eV_per_A": 0.055}, "run_times": ["structure search with the learned potential PET-MAD and D3 (188 atoms): 359 s on 16 vCPUs (AMD EPYC).", "r²SCAN+rVV10 potentials and edges of a bulk crystal in our DFT code, 2 runs (8 to 14 atoms): 6 to 9 s each on 16 vCPUs (Intel Xeon).", "HSE06 band edges of a bulk crystal in our DFT code, 2 runs (8 to 14 atoms): 10 s each on 16 vCPUs (AMD EPYC, Intel Xeon).", "r²SCAN+rVV10 relaxation of a slab in our DFT code, 3 runs (84 to 188 atoms): 41 to 562 s each on 16 vCPUs (AMD EPYC, Intel Xeon).", "r²SCAN+rVV10 single point of a slab in our DFT code, 3 runs (84 to 188 atoms): 27 to 187 s each on 16 vCPUs (AMD EPYC)."]}